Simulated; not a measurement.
{"material": "I4/mmm WSi₂(101) on Pnma YF₃(010)", "family": "metals on semiconductors and insulators", "design": {"substrate": "YF3", "film": "WSi2", "fit": 1}, "method": "One abrupt interface between two stoichiometric slabs in vacuum, at 0 K, with the film strained to the substrate. Indices are on the axes of each space group's standard setting. Each crystal was relaxed beforehand in r²SCAN+rVV10 in VASP. The learned potential PET-MAD ranked its faces and endings, and with D3 chose the arrangement, and but for magnetic metals and some other magnets set the film's thinning and inner displacements and each slab's far face, which DFT holds as they are. r²SCAN+rVV10 in our DFT code (PAW, 480 eV, dipole correction) relaxed up to 6 Å on each side of the interface, and the same atoms of each slab alone, for up to three pairs of endings. The values are those of the pair with the highest work of separation less the cost of its two cuts, which is the potential's less what the bare slabs gain in DFT. Band edges are those of the unstrained bulk crystals in HSE06, plus any spin–orbit shift from r²SCAN in VASP, lined up by the atoms' potentials in each slab's middle, and followed to the interface along any field there.", "check_against_measurements": {"summary": "The barriers were compared with published measurements on 249 pairs, whatever face was measured and with a pair's two barriers related by its measured gap, and were 0.45 eV off for electrons and 0.53 for holes (root mean square), with the largest misses on wide gaps. Their differences between two substrates under one metal beat predicting none, though for electrons only narrowly without the gaps of over 5 eV, but those between two metals on one substrate didn't: they were 0.44 eV off against 0.38, though 70% of those measured at 0.2 eV or more had the right sign. The works were compared with those of 62 pairs, mostly from liquid drops on ceramics or glass and then raised by 28% (the median by which the solid metals' calculated surface energies exceed their liquids' measured surface tensions), and were 0.76 J/m² too high on average, most of all on nitrides, SiC and diamond, and their differences were worse than predicting none (1.04 against 0.54 J/m²). The dipole is unchecked. Where two metals' barriers were calculated to differ by 0.65 eV or more, the measured difference was typically a third of that, so a ranking of metals is the calculation's, and may not hold in real contacts. The 25 electron barriers that were calculated at 0.6 eV or less, with 1.5 eV or more for holes, were 0.5 eV too low on average. About a fifth of the library was added after this comparison: most of its magnets, ordered alloys and semimetals, every crystal of over 24 atoms, and those with Pr, Nd or a noble gas. Eleven electron barriers with those metals, seven of them Cr's, were then 0.77 eV off, or 0.43 without Cr on BN, which was 2.2 eV too low. Three more were stopped unfinished.", "properties": {"electron barrier": {"bar": "missed, with an error in a change of substrate of 0.63 eV, against a bar of 0.40 and 1.31 for predicting no change", "least_change_taken_as_resolved": "0.65 eV"}, "hole barrier": {"bar": "missed, with an error in a change of substrate of 0.80 eV, against a bar of 0.40 and 1.71 for predicting no change", "least_change_taken_as_resolved": "0.8 eV"}}, "failed": {"a barrier's change between two metals on one substrate": "an error of 0.44 eV, against a bar of 0.40 and 0.38 for predicting no change", "work of separation": "an error in a change of 1.04 J/m², against a bar of 0.45 and 0.54 for predicting no change"}}, "known_limit": "Against measurements of liquid metals on crystals with a gap, this method's works of separation did worse than predicting no change. They are those of ideal, clean faces, and can be many times the measured ones, above all on diamond, SiC and nitrides.", "warnings": ["Nothing tests how far the two crystals would react in time, or whether this interface could be grown. Other faces, endings or oxygen contents can give very different values."], "substrate": {"formula": "YF3", "space_group": "Pnma", "lattice_lengths_A": [6.37, 6.835, 4.34], "face": "(010)", "cells_in_the_ending": 1, "outer_planes_before_relaxing": "F₂, Y₂F₂ at 1.3 Å, F₂ at 2.6 Å", "on_the_relaxed_bare_face": "each element's outermost atom lies at a depth of 0.0 Å for F and 1.3 Å for Y", "hse06_gap_eV": 10.31, "r2scan_rvv10_gap_without_spin_orbit_coupling_eV": 8.72, "spin_orbit_coupling_included": true, "bare_ionisation_energy_eV": 10.79, "bare_electron_affinity_eV": 0.48}, "film": {"formula": "WSi2", "space_group": "I4/mmm", "lattice_lengths_A": [3.204, 3.204, 7.795], "face": "(101)", "cells_in_the_ending": 1, "outer_planes_before_relaxing": "Si, W at 1.0 Å, Si at 2.0 Å, Si at 3.0 Å", "on_the_relaxed_bare_face": "each element's outermost atom lies at a depth of 0.0 Å for Si and 1.0 Å for W", "note": "The lattice lengths are the unstrained crystal's, and the bare levels the strained film's.", "bare_work_function_eV": 5.14}, "fit": "4 cells of WSi₂(101) on 2 of YF₃(010), with [010] along [100], in 55.3 Å² and 144 atoms; the film is strained by +3.0% and −0.6% in the plane and −0.3% along its normal", "values": {"electron_barrier_eV": 4.15, "hole_barrier_eV": 6.16, "work_of_separation_J_per_m2": 0.26, "shortest_distance_across_A": 2.68, "interface_dipole_eV": 0.51}, "standard_errors": {}, "definitions": {"electron_barrier_eV": "The substrate's conduction edge less the Fermi level.", "hole_barrier_eV": "The Fermi level less the substrate's valence edge.", "work_of_separation_J_per_m2": "The energy to part the interface into two relaxed slabs, with the film still strained.", "shortest_distance_across_A": "The shortest distance between an atom of the substrate and one of the film.", "interface_dipole_eV": "How far joining raises the film's levels against the substrate's, from where a common vacuum level puts them."}, "search": ["the learned potential PET-MAD, with D3's dispersion, relaxed 32 placings, and has a work of separation of 0.28 J/m² for this one", "YF₃ ends, before relaxing and in one cell of its face, in F₂, Y₂F₂ at 1.3 Å, F₂ at 2.6 Å", "WSi₂ ends, before relaxing and in one cell of its face, in Si, W at 1.0 Å, Si at 2.0 Å, Si at 3.0 Å"], "other_endings": [], "bonding": "shortest distance across 2.68 Å (Si–F, the film's atom first); contacts within 1.17 times their covalent radii and 0.7 Å of both atoms' shortest: none", "structure": {"cell_A": [[0.0, 6.37, 0.0], [-8.679, 0.0, 0.0], [0.0, 0.0, 46.08]], "symbols": "F F Y Y F F F F F F Y Y F F F F F F Y Y F F F F F F Y Y F F F F F F Y Y F F F F F F Y Y F F F F F F Y Y F F F F F F Y Y F F F F F F Y Y F F F F F F Y Y F F F F F F Y Y F F F F F F Y Y F F F F Si W Si Si W Si Si W Si Si W Si Si W Si Si W Si Si W Si Si W Si Si W Si Si W Si Si W Si Si W Si Si W Si Si W Si Si W Si Si W Si", "substrate_atoms": 96, "positions_from_the_learned_potential_A": [[-1.57, 4.19, 6.65], [-0.6, 1.01, 6.65], [-0.34, 5.56, 7.92], [-1.83, 2.38, 7.92], [-3.89, 3.32, 7.87], [-2.61, 0.13, 7.87], [-0.55, 1.05, 9.23], [-1.62, 4.24, 9.24], [-3.82, 5.33, 10.07], [-2.69, 2.14, 10.07], [-4.07, 0.84, 11.36], [-2.45, 4.02, 11.36], [-0.37, 3.05, 11.37], [-1.8, 6.23, 11.37], [-2.68, 2.13, 12.65], [-3.83, 5.31, 12.65], [-1.66, 4.24, 13.51], [-0.51, 1.06, 13.51], [-0.27, 5.54, 14.79], [-1.9, 2.35, 14.79], [-3.97, 3.32, 14.79], [-2.54, 0.13, 14.79], [-0.51, 1.06, 16.07], [-1.66, 4.24, 16.07], [-3.83, 5.31, 16.93], [-2.68, 2.13, 16.93], [-4.07, 0.83, 18.21], [-2.44, 4.02, 18.21], [-0.37, 3.05, 18.21], [-1.8, 6.24, 18.21], [-2.68, 2.13, 19.48], [-3.83, 5.31, 19.48], [-1.66, 4.24, 20.35], [-0.51, 1.06, 20.35], [-0.27, 5.53, 21.6], [-1.9, 2.34, 21.61], [-3.97, 3.31, 21.64], [-2.54, 0.13, 21.65], [-0.53, 1.04, 22.93], [-1.65, 4.23, 22.94], [-3.8, 5.31, 23.79], [-2.71, 2.14, 23.8], [-4.02, 0.82, 25.06], [-2.48, 4.02, 25.06], [-0.45, 3.03, 25.13], [-1.75, 6.27, 25.11], [-2.78, 2.18, 26.39], [-3.7, 5.38, 26.38], [-5.91, 4.19, 6.65], [-4.94, 1.01, 6.65], [-4.68, 5.56, 7.92], [-6.17, 2.38, 7.92], [-8.23, 3.32, 7.87], [-6.95, 0.13, 7.87], [-4.89, 1.05, 9.23], [-5.96, 4.24, 9.24], [-8.16, 5.33, 10.07], [-7.03, 2.14, 10.07], [-8.41, 0.84, 11.36], [-6.79, 4.02, 11.36], [-4.71, 3.05, 11.37], [-6.14, 6.23, 11.37], [-7.02, 2.13, 12.65], [-8.17, 5.31, 12.65], [-6.0, 4.24, 13.51], [-4.85, 1.06, 13.51], [-4.61, 5.54, 14.79], [-6.24, 2.35, 14.79], [-8.31, 3.32, 14.79], [-6.88, 0.13, 14.79], [-4.85, 1.06, 16.07], [-6.0, 4.24, 16.07], [-8.17, 5.31, 16.93], [-7.02, 2.13, 16.93], [-8.41, 0.83, 18.21], [-6.78, 4.02, 18.21], [-4.71, 3.05, 18.21], [-6.14, 6.24, 18.21], [-7.02, 2.13, 19.48], [-8.17, 5.31, 19.48], [-6.0, 4.24, 20.35], [-4.85, 1.06, 20.35], [-4.61, 5.53, 21.61], [-6.24, 2.34, 21.6], [-8.31, 3.31, 21.64], [-6.87, 0.13, 21.64], [-4.85, 1.04, 22.94], [-5.98, 4.22, 22.93], [-8.13, 5.31, 23.75], [-7.05, 2.12, 23.76], [-8.36, 0.8, 25.04], [-6.84, 3.99, 25.05], [-4.77, 3.07, 25.16], [-6.05, 6.21, 25.15], [-7.09, 2.14, 26.3], [-8.13, 5.34, 26.27], [-8.64, 3.9, 39.43], [-6.12, 3.9, 38.5], [-7.95, 2.3, 37.61], [-1.16, 3.9, 36.62], [-7.35, 3.9, 35.6], [-0.51, 2.3, 34.64], [-6.75, 2.3, 33.65], [-8.59, 3.9, 32.69], [-6.1, 3.9, 31.68], [-7.97, 2.3, 30.68], [-5.47, 5.49, 29.8], [-7.27, 3.9, 28.87], [-4.3, 2.3, 39.43], [-1.78, 2.3, 38.5], [-3.61, 0.71, 37.61], [-5.5, 2.31, 36.62], [-3.01, 2.31, 35.6], [-4.85, 0.71, 34.64], [-2.4, 0.71, 33.65], [-4.25, 2.3, 32.69], [-1.76, 2.3, 31.67], [-3.63, 0.71, 30.69], [-1.14, 3.89, 29.79], [-2.93, 2.29, 28.83], [-8.64, 0.71, 39.43], [-6.12, 0.71, 38.5], [-7.95, 5.49, 37.61], [-1.16, 0.71, 36.62], [-7.35, 0.71, 35.6], [-0.51, 5.49, 34.64], [-6.75, 5.49, 33.65], [-8.59, 0.71, 32.69], [-6.1, 0.71, 31.68], [-7.98, 5.48, 30.69], [-5.46, 2.3, 29.8], [-7.28, 0.69, 28.86], [-4.3, 5.49, 39.43], [-1.78, 5.49, 38.5], [-3.61, 3.9, 37.61], [-5.5, 5.49, 36.62], [-3.01, 5.49, 35.6], [-4.85, 3.9, 34.64], [-2.4, 3.89, 33.65], [-4.25, 5.49, 32.69], [-1.76, 5.49, 31.67], [-3.64, 3.89, 30.69], [-1.13, 0.71, 29.79], [-2.93, 5.48, 28.87]], "relaxed_positions_A": [[-1.57, 4.19, 6.65], [-0.6, 1.01, 6.65], [-0.34, 5.56, 7.92], [-1.83, 2.38, 7.92], [-3.89, 3.32, 7.87], [-2.61, 0.13, 7.87], [-0.55, 1.05, 9.23], [-1.62, 4.24, 9.24], [-3.82, 5.33, 10.07], [-2.69, 2.14, 10.07], [-4.07, 0.84, 11.36], [-2.45, 4.02, 11.36], [-0.37, 3.05, 11.37], [-1.8, 6.23, 11.37], [-2.68, 2.13, 12.65], [-3.83, 5.31, 12.65], [-1.66, 4.24, 13.51], [-0.51, 1.06, 13.51], [-0.27, 5.54, 14.79], [-1.9, 2.35, 14.79], [-3.97, 3.32, 14.79], [-2.54, 0.13, 14.79], [-0.51, 1.06, 16.07], [-1.66, 4.24, 16.07], [-3.83, 5.31, 16.93], [-2.68, 2.13, 16.93], [-4.07, 0.83, 18.21], [-2.44, 4.02, 18.21], [-0.37, 3.05, 18.21], [-1.8, 6.24, 18.21], [-2.68, 2.13, 19.48], [-3.83, 5.31, 19.48], [-1.66, 4.24, 20.35], [-0.51, 1.06, 20.35], [-0.28, 5.54, 21.62], [-1.89, 2.35, 21.62], [-3.97, 3.32, 21.62], [-2.55, 0.14, 21.62], [-0.53, 1.04, 22.92], [-1.65, 4.23, 22.92], [-3.79, 5.32, 23.74], [-2.73, 2.13, 23.74], [-4.02, 0.81, 25.04], [-2.5, 4.0, 25.05], [-0.45, 3.04, 25.09], [-1.75, 6.24, 25.09], [-2.76, 2.16, 26.31], [-3.76, 5.35, 26.3], [-5.91, 4.19, 6.65], [-4.94, 1.01, 6.65], [-4.68, 5.56, 7.92], [-6.17, 2.38, 7.92], [-8.23, 3.32, 7.87], [-6.95, 0.13, 7.87], [-4.89, 1.05, 9.23], [-5.96, 4.24, 9.24], [-8.16, 5.33, 10.07], [-7.03, 2.14, 10.07], [-8.41, 0.84, 11.36], [-6.79, 4.02, 11.36], [-4.71, 3.05, 11.37], [-6.14, 6.23, 11.37], [-7.02, 2.13, 12.65], [-8.17, 5.31, 12.65], [-6.0, 4.24, 13.51], [-4.85, 1.06, 13.51], [-4.61, 5.54, 14.79], [-6.24, 2.35, 14.79], [-8.31, 3.32, 14.79], [-6.88, 0.13, 14.79], [-4.85, 1.06, 16.07], [-6.0, 4.24, 16.07], [-8.17, 5.31, 16.93], [-7.02, 2.13, 16.93], [-8.41, 0.83, 18.21], [-6.78, 4.02, 18.21], [-4.71, 3.05, 18.21], [-6.14, 6.24, 18.21], [-7.02, 2.13, 19.48], [-8.17, 5.31, 19.48], [-6.0, 4.24, 20.35], [-4.85, 1.06, 20.35], [-4.62, 5.54, 21.62], [-6.23, 2.35, 21.62], [-8.31, 3.32, 21.61], [-6.88, 0.14, 21.61], [-4.87, 1.05, 22.92], [-5.99, 4.23, 22.92], [-8.13, 5.31, 23.72], [-7.07, 2.13, 23.73], [-8.36, 0.8, 25.05], [-6.85, 3.99, 25.04], [-4.78, 3.05, 25.09], [-6.07, 6.22, 25.09], [-7.08, 2.15, 26.27], [-8.12, 5.33, 26.26], [-8.61, 3.89, 39.58], [-6.09, 3.89, 38.65], [-7.92, 2.29, 37.76], [-1.12, 3.89, 36.77], [-7.31, 3.89, 35.75], [-0.48, 2.29, 34.79], [-6.7, 2.3, 33.8], [-8.55, 3.89, 32.83], [-6.08, 3.89, 31.81], [-7.94, 2.29, 30.79], [-5.44, 5.48, 29.93], [-7.25, 3.89, 28.98], [-4.27, 2.29, 39.58], [-1.75, 2.29, 38.65], [-3.58, 0.7, 37.76], [-5.46, 2.3, 36.77], [-2.97, 2.3, 35.75], [-4.82, 0.7, 34.79], [-2.36, 0.7, 33.79], [-4.21, 2.3, 32.83], [-1.73, 2.3, 31.81], [-3.61, 0.7, 30.8], [-1.08, 3.89, 29.93], [-2.87, 2.29, 28.98], [-8.61, 0.7, 39.58], [-6.09, 0.7, 38.65], [-7.92, 5.48, 37.76], [-1.12, 0.7, 36.77], [-7.31, 0.7, 35.75], [-0.48, 5.48, 34.79], [-6.7, 5.48, 33.8], [-8.55, 0.7, 32.83], [-6.08, 0.7, 31.81], [-7.94, 5.48, 30.79], [-5.43, 2.3, 29.93], [-7.25, 0.7, 28.97], [-4.27, 5.48, 39.58], [-1.75, 5.48, 38.65], [-3.58, 3.89, 37.76], [-5.46, 5.48, 36.77], [-2.97, 5.48, 35.75], [-4.82, 3.89, 34.79], [-2.36, 3.89, 33.79], [-4.21, 5.48, 32.83], [-1.73, 5.48, 31.81], [-3.61, 3.89, 30.8], [-1.08, 0.7, 29.93], [-2.87, 5.48, 28.99]], "largest_force_eV_per_A": 0.067}, "run_times": ["structure search with the learned potential PET-MAD and D3 (144 atoms): 200 s on 16 vCPUs (AMD EPYC).", "r²SCAN+rVV10 potentials and edges of a bulk crystal in our DFT code (16 atoms): 5 s on 16 vCPUs (AMD EPYC).", "HSE06 band edges of a bulk crystal in our DFT code (16 atoms): 9 s on 16 vCPUs (Intel Xeon).", "r²SCAN+rVV10 relaxation of a slab in our DFT code, 3 runs (48 to 144 atoms): 68 to 574 s each on 16 vCPUs (AMD EPYC, Intel Xeon).", "r²SCAN+rVV10 single point of a slab in our DFT code, 3 runs (48 to 144 atoms): 32 to 225 s each on 16 vCPUs (AMD EPYC)."]}